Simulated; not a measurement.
{"series": "Adsorption of compounds of Al on hydroxylated hexagonal La₂O₃(0001), with 10.0 OH per nm²", "what_changes": "the ligands", "about": "These values are gathered from the members' own records, and the series may have further members that aren't given here. A pair of members is compared in the methods that have both. The methods disagree on it if two put it in opposite orders, each by more than any stated margin, and it's otherwise too close to tell if one is within that margin. Signs are counted likewise. A percentage is null where the mean size is within the margin. Agreement between methods doesn't show that they're right.", "quantities": [{"quantity": "adsorption energy, in eV", "methods_and_checks": ["Plane-wave PAW DFT, with one adsorbate in a periodic slab's cell. A learned potential proposed the poses, r²SCAN+rVV10 relaxed the best, and the other functionals took its lowest structure, which they relaxed again on metals and left as it was elsewhere, so another form may be lower in them. Each value is for the lowest structure found in which the adsorbate stays whole, counted from the clean slab and the free adsorbate, and is negative for binding. A member that reacted in every start, or in effect in its lowest structure, is missing. Reactions weren't searched for and no barrier was calculated, so a member with no remark on a lower product may be only metastable too. Members can also differ in their cell, as each one's coverage shows, and unlike surfaces in their slab's thickness and in how fully they're ended."], "members": [{"member": "AlCl3", "note": "0.8 per nm²; Cl bonded to the surface's La at 3.01 Å, hydrogen-bonded, with 2 Al–Cl bonds much stretched, with 2 La–O bonds of the slab opened; counted from a metastable form of the clean slab; counted from the monomer, though its vapour can be largely dimers; its class is unchecked against measurements; its own record has a doubt", "r²SCAN+rVV10": -4.06, "rev-vdW-DF2": -3.6, "RPBE-D3": -3.34, "HSE06-D3": -4.31, "ωB97M-V": -4.16}, {"member": "AlMe2Cl", "note": "0.8 per nm²; Al bonded to the surface's O at 1.80 Å, hydrogen-bonded; counted from a metastable form of the clean slab; counted from the monomer, though its vapour can be largely dimers; its class is unchecked against measurements", "r²SCAN+rVV10": -2.82, "rev-vdW-DF2": -2.51, "RPBE-D3": -2.5, "HSE06-D3": -3.02, "ωB97M-V": -2.8}, {"member": "AlMe3", "note": "0.8 per nm²; Al bonded to the surface's O at 1.80 Å, with 3 La–O bonds of the slab opened; counted from a metastable form of the clean slab; counted from the monomer, though its vapour can be largely dimers; its class is unchecked against measurements", "r²SCAN+rVV10": -2.33, "rev-vdW-DF2": -1.9, "RPBE-D3": -1.8, "HSE06-D3": -2.41, "ωB97M-V": -2.38}, {"member": "AlMe2(OiPr)", "note": "0.8 per nm²; Al bonded to the surface's O at 1.80 Å, hydrogen-bonded; counted from a metastable form of the clean slab; counted from the monomer, though its vapour can be largely dimers; its class is unchecked against measurements", "r²SCAN+rVV10": -2.96, "rev-vdW-DF2": -2.56, "RPBE-D3": -2.59, "HSE06-D3": -3.14, "ωB97M-V": -2.96}, {"member": "AlEt3", "note": "0.8 per nm²; Al bonded to the surface's O at 1.84 Å; counted from a metastable form of the clean slab; counted from the monomer, though its vapour can be largely dimers; its class is unchecked against measurements", "r²SCAN+rVV10": -2.46, "rev-vdW-DF2": -2.12, "RPBE-D3": -2.26, "HSE06-D3": -2.67, "ωB97M-V": -2.45}], "agreement": {"margin": 0.05, "all methods": {"on_each_member's_sign": {"agree": 5, "disagree": 0}, "on_each_pair's_order": {"agree": 9, "disagree": 0, "too_close_to_tell": 1}}, "rev-vdW-DF2 against r²SCAN+rVV10": {"on_each_member's_sign": {"agree": 5, "disagree": 0}, "on_each_pair's_order": {"agree": 9, "disagree": 0, "too_close_to_tell": 1}, "mean_difference": 0.388, "mean_absolute_difference_as_percent_of_the_mean_size": 13.3, "mean_absolute_difference_in_changes_between_members_as_percent_of_their_mean_size": 9.8}, "RPBE-D3 against r²SCAN+rVV10": {"on_each_member's_sign": {"agree": 5, "disagree": 0}, "on_each_pair's_order": {"agree": 10, "disagree": 0}, "mean_difference": 0.428, "mean_absolute_difference_as_percent_of_the_mean_size": 14.6, "mean_absolute_difference_in_changes_between_members_as_percent_of_their_mean_size": 31.6}, "HSE06-D3 against r²SCAN+rVV10": {"on_each_member's_sign": {"agree": 5, "disagree": 0}, "on_each_pair's_order": {"agree": 10, "disagree": 0}, "mean_difference": -0.184, "mean_absolute_difference_as_percent_of_the_mean_size": 6.3, "mean_absolute_difference_in_changes_between_members_as_percent_of_their_mean_size": 9.3}, "ωB97M-V against r²SCAN+rVV10": {"on_each_member's_sign": {"agree": 5, "disagree": 0}, "on_each_pair's_order": {"agree": 10, "disagree": 0}, "mean_difference": -0.024, "mean_absolute_difference_as_percent_of_the_mean_size": 1.2, "mean_absolute_difference_in_changes_between_members_as_percent_of_their_mean_size": 7.6}}}]}